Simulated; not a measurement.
{"material": "I4/mmm NbGa₃(001) on P-4m2 Ga₂AsP(100) [zincblende (110)]", "family": "metals on semiconductors and insulators", "design": {"substrate": "Ga2AsP", "film": "NbGa3", "fit": 1}, "method": "One abrupt interface between two stoichiometric slabs in vacuum, at 0 K, with the film strained to the substrate. Indices are on the axes of each space group's standard setting. Each crystal was relaxed beforehand in r²SCAN+rVV10 in VASP. The learned potential PET-MAD ranked its faces and endings, and with D3 chose the arrangement, and but for magnetic metals and some other magnets set the film's thinning and inner displacements and each slab's far face, which DFT holds as they are. r²SCAN+rVV10 in our DFT code (PAW, 480 eV, dipole correction) relaxed up to 6 Å on each side of the interface, and the same atoms of each slab alone, for up to three pairs of endings. The values are those of the pair with the highest work of separation less the cost of its two cuts, which is the potential's less what the bare slabs gain in DFT. Band edges are those of the unstrained bulk crystals in HSE06, plus any spin–orbit shift from r²SCAN in VASP, lined up by the atoms' potentials in each slab's middle, and followed to the interface along any field there.", "check_against_measurements": {"summary": "The barriers were compared with published measurements on 249 pairs, whatever face was measured and with a pair's two barriers related by its measured gap, and were 0.45 eV off for electrons and 0.53 for holes (root mean square), with the largest misses on wide gaps. Their differences between two substrates under one metal beat predicting none, though for electrons only narrowly without the gaps of over 5 eV, but those between two metals on one substrate didn't: they were 0.44 eV off against 0.38, though 70% of those measured at 0.2 eV or more had the right sign. The works were compared with those of 62 pairs, mostly from liquid drops on ceramics or glass and then raised by 28% (the median by which the solid metals' calculated surface energies exceed their liquids' measured surface tensions), and were 0.76 J/m² too high on average, most of all on nitrides, SiC and diamond, and their differences were worse than predicting none (1.04 against 0.54 J/m²). The dipole is unchecked. Where two metals' barriers were calculated to differ by 0.65 eV or more, the measured difference was typically a third of that, so a ranking of metals is the calculation's, and may not hold in real contacts. The 25 electron barriers that were calculated at 0.6 eV or less, with 1.5 eV or more for holes, were 0.5 eV too low on average. About a fifth of the library was added after this comparison: most of its magnets, ordered alloys and semimetals, every crystal of over 24 atoms, and those with Pr, Nd or a noble gas. Eleven electron barriers with those metals, seven of them Cr's, were then 0.77 eV off, or 0.43 without Cr on BN, which was 2.2 eV too low. Three more were stopped unfinished.", "properties": {"electron barrier": {"bar": "missed, with an error in a change of substrate of 0.63 eV, against a bar of 0.40 and 1.31 for predicting no change", "least_change_taken_as_resolved": "0.65 eV"}, "hole barrier": {"bar": "missed, with an error in a change of substrate of 0.80 eV, against a bar of 0.40 and 1.71 for predicting no change", "least_change_taken_as_resolved": "0.8 eV"}}, "failed": {"a barrier's change between two metals on one substrate": "an error of 0.44 eV, against a bar of 0.40 and 0.38 for predicting no change", "work of separation": "an error in a change of 1.04 J/m², against a bar of 0.45 and 0.54 for predicting no change"}}, "known_limit": "Against measurements of liquid metals on crystals with a gap, this method's works of separation did worse than predicting no change. They are those of ideal, clean faces, and can be many times the measured ones, above all on diamond, SiC and nitrides.", "warnings": ["Under this face, Ga₂AsP's ordered cell has planes with unlike shares of As and P, where a random alloy's are alike. So its bare levels and the values belong to this ordering and ending, and needn't be the alloy's.", "Ga₂AsP is a small ordered cell, which stands for a crystal whose mixed atoms are usually disordered. Its gap and band edges may differ from a random one's by a few tenths of an eV.", "Nothing tests how far the two crystals would react in time, or whether this interface could be grown. Other faces, endings or oxygen contents can give very different values."], "substrate": {"formula": "Ga2AsP", "space_group": "P-4m2", "lattice_lengths_A": [3.912, 3.912, 5.561], "face": "(100)", "cells_in_the_ending": 1, "outer_planes_before_relaxing": "GaP, GaAs at 2.0 Å", "on_the_relaxed_bare_face": "each element's outermost atom lies at a depth of 0.0 Å for P, 0.5 Å for Ga and 2.1 Å for As", "hse06_gap_eV": 1.76, "r2scan_rvv10_gap_without_spin_orbit_coupling_eV": 1.45, "spin_orbit_coupling_included": true, "bare_ionisation_energy_eV": 5.4, "bare_electron_affinity_eV": 3.64}, "film": {"formula": "NbGa3", "space_group": "I4/mmm", "lattice_lengths_A": [3.779, 3.779, 8.69], "face": "(001)", "cells_in_the_ending": 1, "outer_planes_before_relaxing": "NbGa, Ga₂ at 2.2 Å", "on_the_relaxed_bare_face": "each element's outermost atom lies at a depth of 0.0 Å for Ga and 0.5 Å for Nb", "note": "The lattice lengths are the unstrained crystal's, and the bare levels the strained film's.", "bare_work_function_eV": 4.39}, "fit": "3 cells of NbGa₃(001) on 2 of Ga₂AsP(100), with [100] along [010], in 43.5 Å² and 84 atoms; the film is strained by +3.5% and −1.9% in the plane and −0.2% along its normal", "values": {"electron_barrier_eV": 1.06, "hole_barrier_eV": 0.7, "work_of_separation_J_per_m2": 1.58, "shortest_distance_across_A": 2.57, "interface_dipole_eV": -0.3}, "standard_errors": {}, "definitions": {"electron_barrier_eV": "The substrate's conduction edge less the Fermi level.", "hole_barrier_eV": "The Fermi level less the substrate's valence edge.", "work_of_separation_J_per_m2": "The energy to part the interface into two relaxed slabs, with the film still strained.", "shortest_distance_across_A": "The shortest distance between an atom of the substrate and one of the film.", "interface_dipole_eV": "How far joining raises the film's levels against the substrate's, from where a common vacuum level puts them."}, "search": ["the learned potential PET-MAD, with D3's dispersion, relaxed 32 placings of 4 pairs of endings, and has a work of separation of 1.97 J/m² for this one", "Ga₂AsP ends, before relaxing and in one cell of its face, in GaP, GaAs at 2.0 Å", "NbGa₃ ends, before relaxing and in one cell of its face, in NbGa, Ga₂ at 2.2 Å", "Ga₂AsP's indices are on its ordered cell's axes, and its (100) is the (110) face of its parent zincblende"], "other_endings": ["in the same DFT with Ga₂AsP ending in GaAs, GaP at 2.0 Å, which ranks 0.13 J/m² behind: electron barrier 0.75 eV, hole barrier 1.01 eV, dipole +0.02 eV and work of separation 1.45 J/m², with a bare ionisation energy of 5.38 eV for Ga₂AsP and Nb–As nearest across (its joined cell's furthest atom, of As, moved 0.90 Å)", "in the same DFT with NbGa₃ ending in Ga₂, NbGa at 2.2 Å, which ranks 0.22 J/m² behind: electron barrier 1.25 eV, hole barrier 0.51 eV, dipole −0.25 eV and work of separation 1.32 J/m², with a bare work function of 4.64 eV for NbGa₃ and Ga–P nearest across (its joined cell's furthest atom, of P, moved 0.37 Å)"], "bonding": "shortest distance across 2.57 Å (Nb–P, the film's atom first); contacts within 1.17 times their covalent radii and 0.7 Å of both atoms' shortest: Nb–P 6.9 per nm² at 2.57–2.68 Å, Ga–Ga 4.6 per nm² at 2.57–2.67 Å, Nb–Ga 4.6 per nm² at 2.90 Å", "structure": {"cell_A": [[3.912, 0.0, 0.0], [0.0, 11.122, 0.0], [0.0, 0.0, 50.4]], "symbols": "Ga As Ga P Ga As Ga P Ga As Ga P Ga As Ga P Ga As Ga P Ga As Ga P Ga As Ga P Ga As Ga P Ga As Ga P Ga As Ga P Ga As Ga P Ga As Ga P Ga Ga Nb Ga Ga Ga Nb Ga Ga Ga Nb Ga Ga Ga Nb Ga Ga Ga Nb Ga Ga Ga Nb Ga Ga Ga Nb Ga Ga Ga Nb Ga Ga Ga Nb Ga", "substrate_atoms": 48, "positions_from_the_learned_potential_A": [[1.96, 4.55, 8.4], [0.0, 0.17, 7.67], [0.01, 1.43, 9.79], [1.96, 2.78, 9.94], [1.96, 4.15, 11.89], [0.0, 0.04, 11.83], [0.0, 1.44, 13.82], [1.96, 2.78, 13.82], [1.96, 4.12, 15.77], [0.0, 0.0, 15.77], [0.0, 1.44, 17.73], [1.96, 2.78, 17.73], [1.96, 4.12, 19.68], [0.0, 0.0, 19.68], [0.0, 1.44, 21.64], [1.96, 2.78, 21.64], [1.96, 4.12, 23.6], [0.0, 0.0, 23.6], [3.91, 1.47, 25.53], [1.95, 2.83, 25.57], [1.95, 4.18, 27.56], [3.91, 11.03, 27.4], [0.01, 1.32, 29.34], [1.96, 2.71, 29.39], [1.96, 10.11, 8.4], [0.0, 5.73, 7.67], [0.01, 7.0, 9.79], [1.96, 8.34, 9.94], [1.96, 9.71, 11.89], [0.0, 5.6, 11.83], [0.0, 7.0, 13.82], [1.96, 8.34, 13.82], [1.96, 9.68, 15.77], [0.0, 5.56, 15.77], [0.0, 7.0, 17.73], [1.96, 8.34, 17.73], [1.96, 9.68, 19.68], [0.0, 5.56, 19.68], [0.0, 7.0, 21.64], [1.96, 8.34, 21.64], [1.96, 9.68, 23.6], [0.0, 5.56, 23.6], [3.91, 6.97, 25.55], [1.95, 8.29, 25.53], [1.95, 9.63, 27.46], [3.91, 5.66, 27.59], [3.88, 7.17, 29.55], [1.91, 8.83, 29.75], [3.87, 10.81, 42.73], [1.92, 1.54, 42.51], [1.92, 10.81, 40.3], [3.88, 1.54, 40.46], [1.92, 1.54, 38.21], [3.87, 10.81, 38.21], [3.87, 1.53, 36.04], [1.92, 10.8, 36.05], [3.88, 10.79, 33.86], [1.92, 1.57, 33.91], [1.93, 3.41, 31.83], [3.88, 1.51, 31.91], [3.87, 7.1, 42.73], [1.92, 8.96, 42.51], [1.92, 7.1, 40.3], [3.88, 8.95, 40.46], [1.92, 8.95, 38.21], [3.87, 7.1, 38.21], [3.88, 8.95, 35.99], [1.92, 7.1, 36.03], [3.88, 7.02, 33.83], [1.92, 8.93, 33.83], [1.91, 10.75, 31.67], [3.88, 8.95, 31.76], [3.87, 3.4, 42.73], [1.92, 5.25, 42.51], [1.92, 3.39, 40.3], [3.88, 5.25, 40.46], [1.92, 5.25, 38.21], [3.87, 3.39, 38.21], [3.88, 5.26, 36.05], [1.92, 3.4, 36.05], [3.88, 3.45, 33.88], [1.92, 5.25, 33.87], [1.93, 7.06, 31.71], [3.89, 5.17, 31.26]], "relaxed_positions_A": [[1.96, 4.55, 8.4], [0.0, 0.17, 7.67], [0.01, 1.43, 9.79], [1.96, 2.78, 9.94], [1.96, 4.15, 11.89], [0.0, 0.04, 11.83], [0.0, 1.44, 13.82], [1.96, 2.78, 13.82], [1.96, 4.12, 15.77], [0.0, 0.0, 15.77], [0.0, 1.44, 17.73], [1.96, 2.78, 17.73], [1.96, 4.12, 19.68], [0.0, 0.0, 19.68], [0.0, 1.44, 21.64], [1.96, 2.78, 21.64], [1.96, 4.12, 23.6], [0.0, 0.0, 23.6], [3.91, 1.49, 25.53], [1.95, 2.84, 25.59], [1.95, 4.14, 27.62], [3.9, 11.01, 27.34], [-0.0, 1.19, 29.33], [1.95, 2.62, 29.43], [1.96, 10.11, 8.4], [0.0, 5.73, 7.67], [0.01, 7.0, 9.79], [1.96, 8.34, 9.94], [1.96, 9.71, 11.89], [0.0, 5.6, 11.83], [0.0, 7.0, 13.82], [1.96, 8.34, 13.82], [1.96, 9.68, 15.77], [0.0, 5.56, 15.77], [0.0, 7.0, 17.73], [1.96, 8.34, 17.73], [1.96, 9.68, 19.68], [0.0, 5.56, 19.68], [0.0, 7.0, 21.64], [1.96, 8.34, 21.64], [1.96, 9.68, 23.6], [0.0, 5.56, 23.6], [3.91, 6.93, 25.59], [1.95, 8.25, 25.51], [1.95, 9.62, 27.39], [3.9, 5.65, 27.67], [3.89, 7.24, 29.58], [1.93, 8.85, 29.69], [3.88, 10.85, 42.8], [1.93, 1.58, 42.58], [1.93, 10.84, 40.37], [3.89, 1.58, 40.52], [1.93, 1.58, 38.27], [3.88, 10.85, 38.28], [3.88, 1.56, 36.08], [1.93, 10.84, 36.1], [3.88, 10.86, 33.88], [1.93, 1.63, 33.95], [1.93, 3.43, 31.87], [3.89, 1.54, 31.88], [3.88, 7.14, 42.8], [1.93, 8.99, 42.58], [1.93, 7.14, 40.37], [3.89, 8.99, 40.52], [1.93, 8.99, 38.27], [3.88, 7.14, 38.28], [3.88, 8.99, 36.04], [1.93, 7.14, 36.09], [3.88, 7.05, 33.88], [1.93, 8.99, 33.88], [1.93, 10.77, 31.57], [3.89, 9.0, 31.85], [3.88, 3.43, 42.8], [1.93, 5.28, 42.58], [1.93, 3.43, 40.37], [3.89, 5.28, 40.52], [1.93, 5.28, 38.27], [3.88, 3.43, 38.28], [3.88, 5.3, 36.11], [1.93, 3.44, 36.11], [3.88, 3.51, 33.91], [1.93, 5.29, 33.89], [1.93, 7.12, 31.72], [3.89, 5.18, 31.28]], "largest_force_eV_per_A": 0.067}, "run_times": ["structure search with the learned potential PET-MAD and D3 (84 atoms): 174 s on 16 vCPUs (AMD EPYC).", "r²SCAN+rVV10 potentials and edges of a bulk crystal in our DFT code (4 atoms): 7 s on 16 vCPUs (Intel Xeon).", "HSE06 band edges of a bulk crystal in our DFT code (4 atoms): 6 s on 16 vCPUs (AMD EPYC).", "r²SCAN+rVV10 relaxation of a slab in our DFT code, 7 runs (36 to 84 atoms): 42 to 341 s each on 16 vCPUs (AMD EPYC, Intel Xeon).", "r²SCAN+rVV10 single point of a slab in our DFT code, 7 runs (36 to 84 atoms): 45 to 409 s each on 16 vCPUs (AMD EPYC, Intel Xeon)."]}